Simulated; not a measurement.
{"series": "Diffusion of Mn along grain boundaries of Rh (fcc)", "what_changes": "the boundary", "about": "These values are gathered from the members' own records, and the series may have further members that aren't given here. A pair of members is compared in the methods that have both. The methods disagree on it if two put it in opposite orders, each by more than any stated margin, and it's otherwise too close to tell if one is within that margin. Signs are counted likewise. A percentage is null where the mean size is within the margin. Agreement between methods doesn't show that they're right.", "quantities": [{"quantity": "activation energy in the easiest direction, in eV", "methods_and_checks": ["r²SCAN forms and saddles in the DFT code, from a learned potential's search, with the other methods as single points on those structures, scaled to their own lattices. They're at 0 K, with one defect in a small periodic cell. Each activation energy counts from the lowest state in its own cell, so a boundary that binds the mover can have a higher one than the crystal and still carry more. H, B, C, N and O were made to travel only as interstitials. This sort missed its lab check, of activation energies in metals. Differences between guests in one metal were off by 0.41 eV, or 148% of their measured size. Differences between metals' self-diffusion were off by 0.50 eV, or 54% of their measured size. Most guests' measurements are of the triple product, which includes segregation, and were compared with the route's top over the guest in the perfect crystal. The median of three of our higher-energy boundaries stood for a polycrystal. Each was taken in its easiest direction, though a real polycrystal needs the harder ones too."], "members": [{"member": "Σ3 (111)[1-10] symmetric tilt boundary", "r²SCAN": 3.27, "PBEsol": 3.69, "RPBE": 3.07}, {"member": "Σ11 (113)[1-10] symmetric tilt boundary", "r²SCAN": 2.29, "PBEsol": 2.63, "RPBE": 2.16}, {"member": "Σ3 (112)[1-10] symmetric tilt boundary", "r²SCAN": 2.45, "PBEsol": 2.7, "RPBE": 2.28}, {"member": "Σ9 (221)[1-10] symmetric tilt boundary", "r²SCAN": 2.14, "PBEsol": 1.93, "RPBE": 1.79}, {"member": "Σ5 (001) twist boundary", "r²SCAN": 1.83, "PBEsol": 1.89, "RPBE": 1.61}, {"member": "Σ9 (114)[1-10] symmetric tilt boundary", "r²SCAN": 2.66, "RPBE": 2.4}, {"member": "Σ7 (321)[-111] symmetric tilt boundary", "r²SCAN": 1.81, "PBEsol": 1.98, "RPBE": 1.64}, {"member": "Σ5 (210)[001] symmetric tilt boundary", "r²SCAN": 1.83, "PBEsol": 1.88, "RPBE": 1.63}, {"member": "Σ5 (310)[001] symmetric tilt boundary", "r²SCAN": 1.39, "PBEsol": 1.38, "RPBE": 1.18}], "agreement": {"margin": 0.05, "RPBE against r²SCAN": {"on_each_member's_sign": {"agree": 9, "disagree": 0}, "on_each_pair's_order": {"agree": 33, "disagree": 0, "too_close_to_tell": 3}, "mean_difference": -0.212, "mean_absolute_difference_as_percent_of_the_mean_size": 9.7, "mean_absolute_difference_in_changes_between_members_as_percent_of_their_mean_size": 10.7}, "PBEsol against r²SCAN": {"on_each_member's_sign": {"agree": 8, "disagree": 0}, "on_each_pair's_order": {"agree": 22, "disagree": 0, "too_close_to_tell": 6}, "mean_difference": 0.134, "mean_absolute_difference_as_percent_of_the_mean_size": 8.9, "mean_absolute_difference_in_changes_between_members_as_percent_of_their_mean_size": 38.1}}}, {"quantity": "segregation energy of the lowest state, in eV (negative where it's bound)", "methods_and_checks": ["r²SCAN forms and saddles in the DFT code, from a learned potential's search, with the other methods as single points on those structures, scaled to their own lattices. They're at 0 K, with one defect in a small periodic cell. Each activation energy counts from the lowest state in its own cell, so a boundary that binds the mover can have a higher one than the crystal and still carry more. H, B, C, N and O were made to travel only as interstitials. This sort missed its lab check, of activation energies in metals. Differences between guests in one metal were off by 0.41 eV, or 148% of their measured size. Differences between metals' self-diffusion were off by 0.50 eV, or 54% of their measured size. Most guests' measurements are of the triple product, which includes segregation, and were compared with the route's top over the guest in the perfect crystal. The median of three of our higher-energy boundaries stood for a polycrystal. Each was taken in its easiest direction, though a real polycrystal needs the harder ones too."], "members": [{"member": "Σ3 (111)[1-10] symmetric tilt boundary", "r²SCAN": -0.07, "PBEsol": -0.06, "RPBE": -0.06}, {"member": "Σ11 (113)[1-10] symmetric tilt boundary", "r²SCAN": -0.08, "PBEsol": -0.05, "RPBE": -0.06}, {"member": "Σ3 (112)[1-10] symmetric tilt boundary", "r²SCAN": -0.07, "PBEsol": -0.02, "RPBE": -0.04}, {"member": "Σ9 (221)[1-10] symmetric tilt boundary", "r²SCAN": -0.12, "PBEsol": -0.06, "RPBE": -0.08}, {"member": "Σ5 (001) twist boundary", "r²SCAN": -0.15, "PBEsol": -0.06, "RPBE": -0.07}, {"member": "Σ9 (114)[1-10] symmetric tilt boundary", "r²SCAN": -0.33, "RPBE": -0.19}, {"member": "Σ7 (321)[-111] symmetric tilt boundary", "r²SCAN": -0.07, "PBEsol": -0.03, "RPBE": -0.03}, {"member": "Σ5 (210)[001] symmetric tilt boundary", "r²SCAN": -0.08, "PBEsol": -0.15, "RPBE": -0.09}, {"member": "Σ5 (310)[001] symmetric tilt boundary", "r²SCAN": -0.15, "PBEsol": -0.1, "RPBE": -0.06}], "agreement": {"margin": 0.05, "RPBE against r²SCAN": {"on_each_member's_sign": {"agree": 7, "disagree": 0, "too_close_to_tell": 2}, "on_each_pair's_order": {"agree": 8, "disagree": 0, "too_close_to_tell": 28}, "mean_difference": 0.0489, "mean_absolute_difference_as_percent_of_the_mean_size": 41.1, "mean_absolute_difference_in_changes_between_members_as_percent_of_their_mean_size": 65.5}, "PBEsol against r²SCAN": {"on_each_member's_sign": {"agree": 5, "disagree": 0, "too_close_to_tell": 3}, "on_each_pair's_order": {"agree": 2, "disagree": 1, "too_close_to_tell": 25}, "mean_difference": 0.0325, "mean_absolute_difference_as_percent_of_the_mean_size": 50.6, "mean_absolute_difference_in_changes_between_members_as_percent_of_their_mean_size": null}}}, {"quantity": "activation energy in the easiest direction less the perfect crystal's, in eV", "methods_and_checks": ["r²SCAN forms and saddles in the DFT code, from a learned potential's search, with the other methods as single points on those structures, scaled to their own lattices. They're at 0 K, with one defect in a small periodic cell. Each activation energy counts from the lowest state in its own cell, so a boundary that binds the mover can have a higher one than the crystal and still carry more. H, B, C, N and O were made to travel only as interstitials. This sort missed its lab check, of activation energies in metals. Differences between guests in one metal were off by 0.41 eV, or 148% of their measured size. Differences between metals' self-diffusion were off by 0.50 eV, or 54% of their measured size. Most guests' measurements are of the triple product, which includes segregation, and were compared with the route's top over the guest in the perfect crystal. The median of three of our higher-energy boundaries stood for a polycrystal. Each was taken in its easiest direction, though a real polycrystal needs the harder ones too."], "members": [{"member": "Σ3 (111)[1-10] symmetric tilt boundary", "r²SCAN": -0.35, "PBEsol": -0.22, "RPBE": -0.26}, {"member": "Σ11 (113)[1-10] symmetric tilt boundary", "r²SCAN": -1.32, "PBEsol": -1.27, "RPBE": -1.17}, {"member": "Σ3 (112)[1-10] symmetric tilt boundary", "r²SCAN": -1.17, "PBEsol": -1.2, "RPBE": -1.05}, {"member": "Σ9 (221)[1-10] symmetric tilt boundary", "r²SCAN": -1.48, "PBEsol": -1.98, "RPBE": -1.54}, {"member": "Σ5 (001) twist boundary", "r²SCAN": -1.78, "PBEsol": -2.02, "RPBE": -1.72}, {"member": "Σ9 (114)[1-10] symmetric tilt boundary", "r²SCAN": -0.95, "RPBE": -0.94}, {"member": "Σ7 (321)[-111] symmetric tilt boundary", "r²SCAN": -1.8, "PBEsol": -1.93, "RPBE": -1.7}, {"member": "Σ5 (210)[001] symmetric tilt boundary", "r²SCAN": -1.79, "PBEsol": -2.03, "RPBE": -1.7}, {"member": "Σ5 (310)[001] symmetric tilt boundary", "r²SCAN": -2.23, "PBEsol": -2.53, "RPBE": -2.16}], "agreement": {"margin": 0.05, "RPBE against r²SCAN": {"on_each_member's_sign": {"agree": 9, "disagree": 0}, "on_each_pair's_order": {"agree": 33, "disagree": 0, "too_close_to_tell": 3}, "mean_difference": 0.07, "mean_absolute_difference_as_percent_of_the_mean_size": 5.8, "mean_absolute_difference_in_changes_between_members_as_percent_of_their_mean_size": 10.8}, "PBEsol against r²SCAN": {"on_each_member's_sign": {"agree": 8, "disagree": 0}, "on_each_pair's_order": {"agree": 22, "disagree": 0, "too_close_to_tell": 6}, "mean_difference": -0.157, "mean_absolute_difference_as_percent_of_the_mean_size": 13.6, "mean_absolute_difference_in_changes_between_members_as_percent_of_their_mean_size": 38.3}}}, {"quantity": "activation energy of that mover's dilute flux in the easiest direction less the perfect crystal's, in eV (with the segregation energy counted)", "methods_and_checks": ["r²SCAN forms and saddles in the DFT code, from a learned potential's search, with the other methods as single points on those structures, scaled to their own lattices. They're at 0 K, with one defect in a small periodic cell. Each activation energy counts from the lowest state in its own cell, so a boundary that binds the mover can have a higher one than the crystal and still carry more. H, B, C, N and O were made to travel only as interstitials. This sort missed its lab check, of activation energies in metals. Differences between guests in one metal were off by 0.41 eV, or 148% of their measured size. Differences between metals' self-diffusion were off by 0.50 eV, or 54% of their measured size. Most guests' measurements are of the triple product, which includes segregation, and were compared with the route's top over the guest in the perfect crystal. The median of three of our higher-energy boundaries stood for a polycrystal. Each was taken in its easiest direction, though a real polycrystal needs the harder ones too."], "members": [{"member": "Σ3 (111)[1-10] symmetric tilt boundary", "r²SCAN": -0.42, "PBEsol": -0.28, "RPBE": -0.32}, {"member": "Σ11 (113)[1-10] symmetric tilt boundary", "r²SCAN": -1.4, "PBEsol": -1.32, "RPBE": -1.23}, {"member": "Σ3 (112)[1-10] symmetric tilt boundary", "r²SCAN": -1.24, "PBEsol": -1.23, "RPBE": -1.09}, {"member": "Σ9 (221)[1-10] symmetric tilt boundary", "r²SCAN": -1.59, "PBEsol": -2.04, "RPBE": -1.61}, {"member": "Σ5 (001) twist boundary", "r²SCAN": -1.94, "PBEsol": -2.08, "RPBE": -1.79}, {"member": "Σ9 (114)[1-10] symmetric tilt boundary", "r²SCAN": -1.29, "RPBE": -1.13}, {"member": "Σ7 (321)[-111] symmetric tilt boundary", "r²SCAN": -1.87, "PBEsol": -1.96, "RPBE": -1.73}, {"member": "Σ5 (210)[001] symmetric tilt boundary", "r²SCAN": -1.87, "PBEsol": -2.18, "RPBE": -1.79}, {"member": "Σ5 (310)[001] symmetric tilt boundary", "r²SCAN": -2.38, "PBEsol": -2.62, "RPBE": -2.21}], "agreement": {"margin": 0.05, "RPBE against r²SCAN": {"on_each_member's_sign": {"agree": 9, "disagree": 0}, "on_each_pair's_order": {"agree": 33, "disagree": 0, "too_close_to_tell": 3}, "mean_difference": 0.122, "mean_absolute_difference_as_percent_of_the_mean_size": 8.1, "mean_absolute_difference_in_changes_between_members_as_percent_of_their_mean_size": 10.0}, "PBEsol against r²SCAN": {"on_each_member's_sign": {"agree": 8, "disagree": 0}, "on_each_pair's_order": {"agree": 24, "disagree": 2, "too_close_to_tell": 2}, "mean_difference": -0.125, "mean_absolute_difference_as_percent_of_the_mean_size": 11.5, "mean_absolute_difference_in_changes_between_members_as_percent_of_their_mean_size": 36.4}}}]}